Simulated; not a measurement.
{"property": "local vibrational modes of a defect", "host": "zinc-blende GaAs", "formula": "GaAs", "defect": "B on a site of Ga paired with Cu on a site of Ga", "symbol": "B_Ga–Cu_Ga", "charge": "0", "method": "Plane-wave PAW DFT in VASP 6.6.1, in the meta-GGA r²SCAN, was to relax the defect in a supercell, of 64 sites with a 2×2×2 k-mesh, and find its modes by finite displacements. The form and spin that it starts from were the lowest at this charge in HSE06, in a search of many sites, shapes and spins in our DFT code, on an earlier build, in which this charge is stable for some Fermi levels. That leaves out states whose carrier spreads into the host's bands. Such a search misses a lower form in about 4% of cases.", "no_result_in_r²SCAN_in_that_cell": "Its highest filled level and its lowest empty one nearly coincide. So it has no wavenumbers here, which doesn't show that the real defect lacks local modes.", "run_times": ["r²SCAN relaxation, force constants and local modes, in VASP, with no result: 1,272 s on 32 vCPUs (AMD EPYC)."]}